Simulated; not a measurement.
{"formula": "Rb3Pd2O6", "space_group": "R-3", "property": "Bader charges", "method": {"name": "r²SCAN, with Bader's analysis of the density", "program": "our DFT code", "known_error": "In our tests on over 100 crystals, our DFT code's and VASP's mean charges of an element differed by 0.01 e in the median, and by about 0.3 e at most, in perchlorates, where our DFT code's match a calculation with all the electrons."}, "notes": ["A Bader charge is not an oxidation state: in a salt it's usually smaller, and in an alloy it also counts how the atoms share the space.", "Our own script averages the atoms' charges, and gives any maximum of the density on a bond between two like atoms of a non-metal or metalloid to those atoms.", "Electrons between the atoms, as in an electride, count as an atom's unless the density has a maximum there.", "The remaining notes are on the crystal's structure and ground state.", "Without a U, r²SCAN can turn an insulating oxide or halide with moments into a metal.", "r²SCAN can give a metal moments that are too large, or that the real one lacks, and can choose the wrong order."], "caution": "The crystal's structure or ground state is in some doubt; see the notes after the results.", "structure": {"cell": {"a": 11.207, "c": 10.803}, "sites": [["Rb", "18f", 0.0246, 0.3947, 0.3419], ["Pd", "3a", 0, 0, 0], ["Pd", "3b", 0, 0, 0.5], ["Pd", "6c", 0, 0, 0.2498], ["O", "18f", 0.0194, 0.1405, 0.3755], ["O", "18f", 0.0269, 0.1431, 0.8749]], "relaxed_in": "r²SCAN", "starting_structure": "a guess, made by putting other elements into another crystal's structure, and relaxing or resizing it with learned potentials"}, "values": {"mean_charges_e": {"Rb": 0.87, "Pd": 1.49, "O": -0.93}, "mean_basin_volumes_Å3": {"Rb": 26.2, "Pd": 11.4, "O": 15.4}}, "ground_state": {"method": "r²SCAN", "program": "our DFT code", "energy_above_hull_meV_per_atom": 0, "magnetic_order": "ferromagnetic", "kind_of_order_is_decided_in_this_method": false}, "notes_on_the_results": {"notes": ["The remaining notes are on the crystal's structure and ground state.", "The magnetic order is undecided, since the lowest states are too close to rank with confidence.", "The Pd ions lie on a symmetry axis and, by a rough count from the net moment, may have their d level partly filled, and no run started from a Jahn–Teller distortion that alternates from ion to ion. So r²SCAN could have missed a gap that needs such a distortion, or an order of the orbitals or charges.", "The ground state's Fermi level lies about 0.2 eV below a gap of about 1.9 eV, with 2 holes between them for every 22 atoms."]}, "run_times": {"this_property": ["Our DFT code, r²SCAN single point with Bader charges (22 atoms, 320 k-points, spin-polarised): 39 s on 16 vCPUs (AMD EPYC)."]}}